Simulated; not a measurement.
{"material": "Cmcm CaPtO₃(010) on Fm-3m ZrO₂(111)", "family": "junctions of semiconductors and insulators", "design": {"substrate": "ZrO2 Fm-3m", "film": "CaPtO3", "fit": 1}, "method": "One abrupt interface between two stoichiometric slabs in vacuum, at 0 K, with the film strained to the substrate. Indices are on the axes of each space group's standard setting. Each crystal was relaxed beforehand in r²SCAN+rVV10 in VASP. The learned potential PET-MAD ranked its faces and endings, and with D3 chose the arrangement, and but for magnetic metals and some other magnets set the film's thinning and inner displacements and each slab's far face, which DFT holds as they are. r²SCAN+rVV10 in our DFT code (PAW, 480 eV, dipole correction) relaxed up to 6 Å on each side of the interface, and the same atoms of each slab alone, for up to three pairs of endings. The values are those of the pair with the highest work of separation less the cost of its two cuts, which is the potential's less what the bare slabs gain in DFT. Band edges are those of the unstrained bulk crystals in HSE06, plus any spin–orbit shift from r²SCAN in VASP, lined up by the atoms' potentials in each slab's middle, and followed to the interface along any field there.", "check_against_measurements": {"summary": "The valence offsets were compared with published measurements on 103 pairs, whatever face was measured, and the conduction offsets on 40, many of them derived from measured gaps. They were 0.91 and 0.93 eV off (root mean square). Half of the valence offsets were within 0.38 eV, but 19 missed by over 1 eV, and the worst by 3.9 eV. Sorted afterwards, those with a face that is said to be made neutral by a partly filled plane, or with a warning of a field, did no better than predicting no change, and those with a gap of over 6 eV were about 1.2 eV off. The work and the dipole are unchecked. About a fifth of the library was added after this comparison: most of its magnets, ordered alloys and semimetals, every crystal of over 24 atoms, and those with Pr, Nd or a noble gas.", "properties": {"valence offset": {"bar": "missed, with a mean error in a change of 0.92 eV, against a bar of 0.35 and 1.76 for predicting no change", "least_change_taken_as_resolved": "0.95 eV"}, "conduction offset": {"bar": "missed, with a mean error in a change of 0.70 eV, against a bar of 0.35 and 1.42 for predicting no change", "least_change_taken_as_resolved": "0.95 eV"}}}, "known_limit": "Our DFT code often warns that a k-mesh, which is shifted off Γ, lacks the crystal's symmetry. For 107 bulk crystals with that warning, the HSE06 gaps were within 0.1 eV of VASP's. Its effect on the slabs is untested.", "warnings": ["Nothing tests how far the two crystals would react in time, or whether this interface could be grown. Other faces, endings or oxygen contents can give very different values."], "caution": "Some of these results are doubtful; see the notes after them.", "substrate": {"formula": "ZrO2", "space_group": "Fm-3m", "lattice_lengths_A": [5.081, 5.081, 5.081], "face": "(111)", "cells_in_the_ending": 1, "outer_planes_before_relaxing": "O, Zr at 0.7 Å, O at 1.5 Å, O at 2.9 Å", "on_the_relaxed_bare_face": "each element's outermost atom lies at a depth of 0.0 Å for O and 0.8 Å for Zr", "hse06_gap_eV": 5.0, "r2scan_rvv10_gap_without_spin_orbit_coupling_eV": 3.89, "spin_orbit_coupling_included": true, "bare_ionisation_energy_eV": 7.88, "bare_electron_affinity_eV": 2.88}, "film": {"formula": "CaPtO3", "space_group": "Cmcm", "lattice_lengths_A": [3.142, 9.849, 7.357], "face": "(010)", "cells_in_the_ending": 1, "outer_planes_before_relaxing": "O, Pt at 1.3 Å, O at 2.1 Å, O at 2.5 Å (the cut goes through a plane of O₂, and leaves it partly filled, with O)", "on_the_relaxed_bare_face": "each element's outermost atom lies at a depth of 0.0 Å for O, 1.2 Å for Pt and 3.6 Å for Ca", "note": "The lattice lengths are the unstrained crystal's, and the bare levels the strained film's.", "hse06_gap_eV": 3.11, "r2scan_rvv10_gap_without_spin_orbit_coupling_eV": 1.64, "spin_orbit_coupling_included": true, "bare_ionisation_energy_eV": 9.03, "bare_electron_affinity_eV": 5.92}, "fit": "2 cells of CaPtO₃(010) on 4 of ZrO₂(111), with [100] along [1-21], in 44.7 Å² and 184 atoms; the film is strained by −1.0% and −2.3% in the plane and +1.7% along its normal", "values": {"valence_offset_eV": 0.77, "conduction_offset_eV": -1.11, "work_of_separation_J_per_m2": 1.59, "shortest_distance_across_A": 2.05, "interface_dipole_eV": 1.92, "alignment": "straddling (type I), with the lower conduction edge in CaPtO₃ and the higher valence edge in CaPtO₃"}, "standard_errors": {}, "definitions": {"valence_offset_eV": "The film's valence edge less the substrate's.", "conduction_offset_eV": "The film's conduction edge less the substrate's.", "work_of_separation_J_per_m2": "The energy to part the interface into two relaxed slabs, with the film still strained.", "shortest_distance_across_A": "The shortest distance between an atom of the substrate and one of the film.", "interface_dipole_eV": "How far joining raises the film's levels against the substrate's, from where a common vacuum level puts them."}, "search": ["the learned potential PET-MAD, with D3's dispersion, relaxed 30 placings of 3 pairs of endings, and has a work of separation of 1.48 J/m² for this one", "ZrO₂ ends, before relaxing and in one cell of its face, in O, Zr at 0.7 Å, O at 1.5 Å, O at 2.9 Å", "CaPtO₃ ends, before relaxing and in one cell of its face, in O, Pt at 1.3 Å, O at 2.1 Å, O at 2.5 Å (the cut goes through a plane of O₂, and leaves it partly filled, with O)"], "other_endings": ["in the same DFT with CaPtO₃ ending in Ca, O₂ at 1.2 Å, O at 1.6 Å, Pt₂ at 2.5 Å (the cut goes through a plane of Ca₂, and leaves it partly filled, with Ca), which ranks 0.85 J/m² behind: valence offset +3.08 eV, conduction offset +1.19 eV, dipole −1.32 eV and work of separation 0.85 J/m², with a bare ionisation energy of 3.48 eV for CaPtO₃ and Ca–O nearest across (its joined cell's furthest atom, of O, moved 0.55 Å; less sure, for a field in a slab, next to no gap in the joined cell and states deep in a bare slab's gap)", "in the same DFT with CaPtO₃ ending in Ca, O₂ at 1.2 Å, O at 1.7 Å, Pt₂ at 2.5 Å (the cut goes through a plane of Ca₂, and leaves it partly filled, with Ca), which ranks 0.85 J/m² behind: valence offset +3.54 eV, conduction offset +1.66 eV, dipole −1.50 eV and work of separation 0.74 J/m², with a bare ionisation energy of 2.83 eV for CaPtO₃ and Ca–O nearest across (its joined cell's furthest atom, of O, moved 0.54 Å; less sure, for charge in r²SCAN's own bands and states deep in a bare slab's gap)"], "bonding": "shortest distance across 2.05 Å (O–Zr, the film's atom first); contacts within 1.17 times their covalent radii and 0.7 Å of both atoms' shortest: O–Zr 6.7 per nm² at 2.05–2.40 Å, Pt–O 4.5 per nm² at 2.06–2.07 Å", "structure": {"cell_A": [[0.0, 6.223, 0.0], [-7.185, 0.0, 0.0], [0.0, 0.0, 60.48]], "symbols": "O Zr O O Zr O O Zr O O Zr O O Zr O O Zr O O Zr O O Zr O O Zr O O Zr O O Zr O O Zr O O Zr O O Zr O O Zr O O Zr O O Zr O O Zr O O Zr O O Zr O O Zr O O Zr O O Zr O O Zr O O Zr O O Zr O O Zr O O Zr O O Pt O O Ca Ca O O O Pt Pt O O O Ca Ca O O O Pt Pt O O O Ca Ca O O O Pt Pt O O O Ca Ca O O O Pt Pt O O O Ca Ca O O Pt O O Pt O O Ca Ca O O O Pt Pt O O O Ca Ca O O O Pt Pt O O O Ca Ca O O O Pt Pt O O O Ca Ca O O O Pt Pt O O O Ca Ca O O Pt O", "substrate_atoms": 84, "positions_from_the_learned_potential_A": [[-3.59, 2.07, 6.63], [-3.59, 6.21, 7.42], [-1.79, 1.04, 8.16], [-3.59, 6.22, 9.57], [-1.8, 1.03, 10.32], [-3.59, 2.07, 11.05], [-1.8, 1.04, 12.52], [-3.59, 2.07, 13.25], [-3.59, 0.0, 13.98], [-3.59, 2.07, 15.45], [-3.59, 0.0, 16.18], [-1.8, 1.04, 16.92], [-3.59, 0.0, 18.38], [-1.8, 1.04, 19.12], [-3.59, 2.07, 19.85], [-1.8, 1.1, 21.42], [-3.64, 2.08, 21.93], [-3.68, 0.01, 22.85], [-3.12, 1.67, 25.71], [-3.71, 6.1, 25.04], [-0.63, 1.47, 26.47], [-5.39, 5.19, 6.63], [-5.39, 3.1, 7.42], [-3.59, 4.15, 8.16], [-5.39, 3.11, 9.57], [-3.6, 4.15, 10.32], [-5.39, 5.18, 11.05], [-3.59, 4.15, 12.52], [-5.39, 5.19, 13.25], [-5.39, 3.11, 13.98], [-5.39, 5.19, 15.45], [-5.39, 3.11, 16.18], [-3.59, 4.15, 16.92], [-5.39, 3.11, 18.38], [-3.59, 4.15, 19.12], [-5.39, 5.19, 19.85], [-3.49, 4.16, 21.29], [-5.38, 5.14, 22.14], [-5.36, 3.09, 22.66], [-5.46, 4.92, 24.33], [-4.68, 3.04, 24.84], [-3.34, 4.3, 25.88], [-7.18, 2.07, 6.63], [-0.0, 6.21, 7.42], [-5.39, 1.04, 8.16], [-7.18, 6.22, 9.57], [-5.39, 1.03, 10.32], [-7.18, 2.07, 11.05], [-5.39, 1.04, 12.52], [0.0, 2.07, 13.25], [-0.0, 0.0, 13.98], [0.0, 2.07, 15.45], [-0.0, 0.0, 16.18], [-5.39, 1.04, 16.92], [-0.0, 0.0, 18.38], [-5.39, 1.04, 19.12], [0.0, 2.07, 19.85], [-5.35, 1.01, 21.26], [-7.05, 2.0, 22.06], [-7.08, 6.18, 22.72], [-0.51, 2.18, 23.98], [-7.11, 0.14, 25.0], [-5.34, 1.17, 24.51], [-1.79, 5.19, 6.63], [-1.8, 3.1, 7.42], [-7.18, 4.15, 8.16], [-1.8, 3.11, 9.57], [-0.0, 4.15, 10.32], [-1.8, 5.18, 11.05], [-0.0, 4.15, 12.52], [-1.8, 5.19, 13.25], [-1.8, 3.11, 13.98], [-1.8, 5.19, 15.45], [-1.8, 3.11, 16.18], [-0.0, 4.15, 16.92], [-1.8, 3.11, 18.38], [0.0, 4.15, 19.12], [-1.8, 5.19, 19.85], [-0.27, 4.01, 21.5], [-1.83, 5.31, 22.15], [-2.91, 3.09, 23.56], [-1.72, 5.5, 24.24], [-1.63, 3.12, 25.41], [-0.5, 4.63, 26.32], [-2.52, 4.57, 53.85], [-2.69, 3.02, 52.69], [-0.99, 3.01, 51.72], [-3.31, 1.46, 51.41], [-4.52, 3.01, 50.18], [-1.17, 1.45, 50.18], [-6.77, 3.02, 49.04], [-2.52, 3.01, 48.94], [-4.67, 1.46, 48.57], [-2.87, 1.45, 47.68], [-6.47, 1.46, 47.72], [-1.08, 1.46, 46.84], [-6.13, 3.02, 46.43], [-3.22, 3.01, 46.42], [-4.67, 4.57, 45.22], [-1.08, 3.01, 45.19], [-6.81, 1.45, 43.98], [-2.54, 1.46, 43.98], [-4.67, 3.02, 43.56], [-2.88, 3.01, 42.7], [-6.47, 3.01, 42.7], [-1.08, 3.01, 41.83], [-6.13, 1.46, 41.42], [-3.22, 1.45, 41.41], [-4.67, 3.02, 40.21], [-1.08, 1.46, 40.18], [-6.81, 3.01, 38.97], [-2.54, 3.02, 38.97], [-4.67, 1.46, 38.55], [-2.88, 1.46, 37.69], [-6.47, 1.46, 37.69], [-1.08, 1.46, 36.82], [-6.13, 3.02, 36.41], [-3.22, 3.01, 36.4], [-4.67, 4.57, 35.2], [-1.08, 3.01, 35.17], [-6.81, 1.45, 33.96], [-2.54, 1.46, 33.96], [-4.67, 3.02, 33.54], [-2.87, 3.02, 32.67], [-6.48, 3.01, 32.69], [-1.08, 3.01, 31.79], [-6.15, 4.57, 31.43], [-3.17, 4.57, 31.37], [-4.74, 3.01, 30.24], [-0.97, 1.45, 30.15], [-6.94, 3.01, 28.88], [-4.54, 4.57, 28.8], [-6.19, 1.46, 27.75], [-5.59, 3.0, 26.69], [-2.52, 1.46, 53.85], [-2.69, 6.13, 52.69], [-0.99, 6.12, 51.72], [-3.31, 4.57, 51.41], [-4.52, 6.12, 50.18], [-1.17, 4.57, 50.18], [-6.77, 6.13, 49.04], [-2.52, 6.12, 48.94], [-4.67, 4.57, 48.57], [-2.87, 4.57, 47.68], [-6.47, 4.57, 47.72], [-1.08, 4.57, 46.84], [-6.13, 6.13, 46.43], [-3.22, 6.12, 46.42], [-4.67, 1.46, 45.22], [-1.08, 6.12, 45.19], [-6.81, 4.56, 43.98], [-2.54, 4.57, 43.98], [-4.67, 6.13, 43.56], [-2.88, 6.12, 42.7], [-6.47, 6.12, 42.7], [-1.08, 6.12, 41.83], [-6.13, 4.57, 41.42], [-3.22, 4.56, 41.41], [-4.67, 6.13, 40.21], [-1.08, 4.57, 40.18], [-6.81, 6.12, 38.97], [-2.54, 6.13, 38.97], [-4.67, 4.57, 38.55], [-2.88, 4.57, 37.69], [-6.47, 4.57, 37.69], [-1.08, 4.57, 36.82], [-6.13, 6.13, 36.41], [-3.22, 6.12, 36.4], [-4.67, 1.46, 35.2], [-1.08, 6.12, 35.17], [-6.81, 4.56, 33.96], [-2.54, 4.57, 33.96], [-4.67, 6.13, 33.54], [-2.87, 6.13, 32.67], [-6.48, 6.12, 32.69], [-1.08, 6.13, 31.79], [-6.15, 1.45, 31.43], [-3.17, 1.46, 31.37], [-4.74, 6.12, 30.25], [-0.96, 4.57, 30.16], [-6.92, 6.12, 28.89], [-4.52, 1.45, 28.78], [-6.19, 4.57, 27.72], [-5.54, 6.13, 26.64]], "relaxed_positions_A": [[-3.59, 2.07, 6.63], [-3.59, 6.21, 7.42], [-1.79, 1.04, 8.16], [-3.59, 6.22, 9.57], [-1.8, 1.03, 10.32], [-3.59, 2.07, 11.05], [-1.8, 1.04, 12.52], [-3.59, 2.07, 13.25], [-3.59, 0.0, 13.98], [-3.59, 2.07, 15.45], [-3.59, 0.0, 16.18], [-1.8, 1.04, 16.92], [-3.59, 0.0, 18.38], [-1.8, 1.04, 19.12], [-3.59, 2.07, 19.85], [-1.8, 1.1, 21.42], [-3.64, 2.07, 21.94], [-3.68, 0.01, 22.86], [-3.12, 1.67, 25.72], [-3.72, 6.11, 25.06], [-0.62, 1.46, 26.47], [-5.39, 5.19, 6.63], [-5.39, 3.1, 7.42], [-3.59, 4.15, 8.16], [-5.39, 3.11, 9.57], [-3.6, 4.15, 10.32], [-5.39, 5.18, 11.05], [-3.59, 4.15, 12.52], [-5.39, 5.19, 13.25], [-5.39, 3.11, 13.98], [-5.39, 5.19, 15.45], [-5.39, 3.11, 16.18], [-3.59, 4.15, 16.92], [-5.39, 3.11, 18.38], [-3.59, 4.15, 19.12], [-5.39, 5.19, 19.85], [-3.49, 4.15, 21.29], [-5.38, 5.14, 22.15], [-5.35, 3.09, 22.66], [-5.46, 4.91, 24.32], [-4.68, 3.04, 24.85], [-3.34, 4.29, 25.89], [-7.18, 2.07, 6.63], [-0.0, 6.21, 7.42], [-5.39, 1.04, 8.16], [-7.18, 6.22, 9.57], [-5.39, 1.03, 10.32], [-7.18, 2.07, 11.05], [-5.39, 1.04, 12.52], [0.0, 2.07, 13.25], [0.0, 0.0, 13.98], [0.0, 2.07, 15.45], [0.0, 0.0, 16.18], [-5.39, 1.04, 16.92], [0.0, 0.0, 18.38], [-5.39, 1.04, 19.12], [0.0, 2.07, 19.85], [-5.35, 1.0, 21.26], [-7.04, 2.0, 22.06], [-7.08, 6.19, 22.73], [-0.5, 2.21, 23.97], [-7.12, 0.12, 25.0], [-5.34, 1.18, 24.52], [-1.79, 5.19, 6.63], [-1.8, 3.1, 7.42], [-7.18, 4.15, 8.16], [-1.8, 3.11, 9.57], [-0.0, 4.15, 10.32], [-1.8, 5.18, 11.05], [0.0, 4.15, 12.52], [-1.8, 5.19, 13.25], [-1.8, 3.11, 13.98], [-1.8, 5.19, 15.45], [-1.8, 3.11, 16.18], [0.0, 4.15, 16.92], [-1.8, 3.11, 18.38], [0.0, 4.15, 19.12], [-1.8, 5.19, 19.85], [-0.26, 4.02, 21.49], [-1.83, 5.31, 22.17], [-2.91, 3.08, 23.57], [-1.73, 5.52, 24.25], [-1.62, 3.1, 25.43], [-0.49, 4.62, 26.3], [-2.48, 4.56, 53.85], [-2.66, 3.01, 52.69], [-0.96, 3.0, 51.72], [-3.28, 1.45, 51.41], [-4.49, 3.0, 50.18], [-1.14, 1.44, 50.18], [-6.74, 3.0, 49.04], [-2.49, 3.0, 48.94], [-4.63, 1.44, 48.57], [-2.84, 1.44, 47.68], [-6.43, 1.45, 47.72], [-1.05, 1.44, 46.84], [-6.09, 3.0, 46.43], [-3.18, 3.0, 46.43], [-4.64, 4.56, 45.22], [-1.05, 3.0, 45.19], [-6.78, 1.44, 43.98], [-2.5, 1.45, 43.98], [-4.64, 3.01, 43.56], [-2.84, 3.0, 42.7], [-6.44, 3.0, 42.7], [-1.05, 3.0, 41.83], [-6.09, 1.45, 41.42], [-3.18, 1.44, 41.42], [-4.64, 3.0, 40.21], [-1.05, 1.44, 40.18], [-6.78, 3.0, 38.97], [-2.5, 3.01, 38.97], [-4.64, 1.45, 38.55], [-2.84, 1.45, 37.69], [-6.44, 1.44, 37.69], [-1.05, 1.44, 36.82], [-6.09, 3.0, 36.41], [-3.18, 3.0, 36.41], [-4.64, 4.56, 35.2], [-1.05, 3.0, 35.17], [-6.78, 1.44, 33.96], [-2.5, 1.45, 33.96], [-4.64, 3.01, 33.54], [-2.83, 3.0, 32.67], [-6.44, 3.0, 32.69], [-1.04, 3.0, 31.79], [-6.1, 4.55, 31.44], [-3.14, 4.56, 31.38], [-4.7, 2.99, 30.23], [-0.93, 1.44, 30.14], [-6.92, 3.0, 28.89], [-4.53, 4.55, 28.8], [-6.18, 1.45, 27.74], [-5.58, 2.99, 26.68], [-2.48, 1.45, 53.85], [-2.66, 6.12, 52.69], [-0.96, 6.11, 51.72], [-3.28, 4.56, 51.41], [-4.49, 6.11, 50.18], [-1.14, 4.55, 50.18], [-6.74, 6.11, 49.04], [-2.49, 6.11, 48.94], [-4.63, 4.56, 48.57], [-2.84, 4.55, 47.68], [-6.43, 4.56, 47.72], [-1.05, 4.55, 46.84], [-6.09, 6.12, 46.43], [-3.18, 6.11, 46.43], [-4.64, 1.45, 45.22], [-1.05, 6.11, 45.19], [-6.78, 4.55, 43.98], [-2.5, 4.56, 43.98], [-4.64, 6.12, 43.56], [-2.84, 6.11, 42.7], [-6.44, 6.11, 42.7], [-1.05, 6.11, 41.83], [-6.09, 4.56, 41.42], [-3.18, 4.55, 41.42], [-4.64, 6.12, 40.21], [-1.05, 4.56, 40.18], [-6.78, 6.11, 38.97], [-2.5, 6.12, 38.97], [-4.64, 4.56, 38.55], [-2.84, 4.56, 37.69], [-6.44, 4.56, 37.69], [-1.05, 4.55, 36.82], [-6.09, 6.12, 36.41], [-3.18, 6.11, 36.41], [-4.64, 1.45, 35.2], [-1.05, 6.11, 35.17], [-6.78, 4.55, 33.96], [-2.5, 4.56, 33.96], [-4.64, 6.12, 33.54], [-2.83, 6.12, 32.67], [-6.44, 6.11, 32.69], [-1.04, 6.11, 31.79], [-6.11, 1.44, 31.44], [-3.14, 1.45, 31.38], [-4.7, 6.11, 30.23], [-0.92, 4.56, 30.15], [-6.89, 6.11, 28.9], [-4.5, 1.44, 28.77], [-6.18, 4.56, 27.72], [-5.53, 6.11, 26.64]], "largest_force_eV_per_A": 0.068}, "notes_on_the_results": {"warnings": ["Alone, the slab of CaPtO₃ has states deep in its gap, as a face that isn't fully reconstructed does. Its bare levels, the dipole and the work may therefore be far from a real surface's, and so may the line-up where the crystals hardly bond.", "The joined cell has rearranged, moving an atom of O in ZrO₂ by 1.6 Å, and another search could end elsewhere."]}, "run_times": ["structure search with the learned potential PET-MAD and D3 (184 atoms): 508 s on 16 vCPUs (AMD EPYC).", "r²SCAN+rVV10 potentials and edges of a bulk crystal in our DFT code, 2 runs (3 to 10 atoms): 3 to 5 s each on 16 vCPUs (AMD EPYC).", "HSE06 band edges of a bulk crystal in our DFT code, 2 runs (3 to 10 atoms): 6 to 7 s each on 16 vCPUs (AMD EPYC, Intel Xeon).", "r²SCAN+rVV10 relaxation of a slab in our DFT code, 5 runs (84 to 184 atoms): 44 to 978 s each on 16 vCPUs (AMD EPYC).", "r²SCAN+rVV10 single point of a slab in our DFT code, 5 runs (84 to 184 atoms): 35 to 692 s each on 16 vCPUs (AMD EPYC, Intel Xeon).", "r²SCAN+rVV10 relaxation of a slab in our DFT code, 2 runs (100 atoms): 472 to 511 s each on 16 vCPUs (AMD EPYC, Intel Xeon).", "r²SCAN+rVV10 single point of a slab in our DFT code, 2 runs (100 atoms): 259 to 325 s each on 16 vCPUs (AMD EPYC)."]}